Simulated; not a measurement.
{"material": "I4mm Pb₂ZrTiO₆(110) [perovskite (100)] on I-42d MgGeAs₂(001)", "family": "junctions of semiconductors and insulators", "design": {"substrate": "MgGeAs2", "film": "Pb2ZrTiO6", "fit": 1}, "method": "One abrupt interface between two stoichiometric slabs in vacuum, at 0 K, with the film strained to the substrate. Indices are on the axes of each space group's standard setting. Each crystal was relaxed beforehand in r²SCAN+rVV10 in VASP. The learned potential PET-MAD ranked its faces and endings, and with D3 chose the arrangement, and but for magnetic metals and some other magnets set the film's thinning and inner displacements and each slab's far face, which DFT holds as they are. r²SCAN+rVV10 in our DFT code (PAW, 480 eV, dipole correction) relaxed up to 6 Å on each side of the interface, and the same atoms of each slab alone, for up to three pairs of endings. The values are those of the pair with the highest work of separation less the cost of its two cuts, which is the potential's less what the bare slabs gain in DFT. Band edges are those of the unstrained bulk crystals in HSE06, plus any spin–orbit shift, lined up by the atoms' potentials in each slab's middle, and followed to the interface along any field there. The spin–orbit shifts of Pb₂ZrTiO₆ are HSE06's own, on that build. They're how far the whole zone's edges move, against the mean potential, when the coupling is turned on. The spin–orbit shifts of MgGeAs₂ are from r²SCAN in VASP.", "check_against_measurements": {"summary": "The valence offsets were compared with published measurements on 103 pairs, whatever face was measured, and the conduction offsets on 40, many of them derived from measured gaps. They were 0.91 and 0.93 eV off (root mean square). Half of the valence offsets were within 0.38 eV, but 19 missed by over 1 eV, and the worst by 3.9 eV. Sorted afterwards, those with a face that is said to be made neutral by a partly filled plane, or with a warning of a field, did no better than predicting no change, and those with a gap of over 6 eV were about 1.2 eV off. The work and the dipole are unchecked. About a fifth of the library was added after this comparison: most of its magnets, ordered alloys and semimetals, every crystal of over 24 atoms, and those with Pr, Nd or a noble gas.", "properties": {"valence offset": {"bar": "missed, with a mean error in a change of 0.92 eV, against a bar of 0.35 and 1.76 for predicting no change", "least_change_taken_as_resolved": "0.95 eV"}, "conduction offset": {"bar": "missed, with a mean error in a change of 0.70 eV, against a bar of 0.35 and 1.42 for predicting no change", "least_change_taken_as_resolved": "0.95 eV"}}}, "known_limit": "Our DFT code often warns that a k-mesh, which is shifted off Γ, lacks the crystal's symmetry. For 107 bulk crystals with that warning, the HSE06 gaps were within 0.1 eV of VASP's. Its effect on the slabs is untested.", "warnings": ["Pb₂ZrTiO₆ is a small ordered cell, which stands for a crystal whose mixed atoms are usually disordered. Its gap and band edges may differ from a random one's by a few tenths of an eV.", "Nothing tests how far the two crystals would react in time, or whether this interface could be grown. Other faces, endings or oxygen contents can give very different values."], "caution": "Some of these results are doubtful; see the notes after them.", "substrate": {"formula": "MgGeAs2", "space_group": "I-42d", "lattice_lengths_A": [5.944, 5.944, 11.071], "face": "(001)", "cells_in_the_ending": 1, "outer_planes_before_relaxing": "As, MgGe at 1.4 Å, As₂ at 2.8 Å (the cut goes through a plane of As₂, and leaves it partly filled, with As)", "on_the_relaxed_bare_face": "each element's outermost atom lies at a depth of 0.0 Å for As, 1.0 Å for Ge and 1.1 Å for Mg", "hse06_gap_eV": 1.51, "r2scan_rvv10_gap_without_spin_orbit_coupling_eV": 1.25, "spin_orbit_coupling_included": true, "bare_ionisation_energy_eV": 5.19, "bare_electron_affinity_eV": 3.68}, "film": {"formula": "Pb2ZrTiO6", "space_group": "I4mm", "lattice_lengths_A": [5.683, 5.683, 8.287], "face": "(110)", "cells_in_the_ending": 1, "outer_planes_before_relaxing": "ZrTiO₄, Pb₂O₂ at 2.0 Å", "on_the_relaxed_bare_face": "each element's outermost atom lies at a depth of 0.0 Å for O, 0.1 Å for Zr, 0.2 Å for Ti and 1.6 Å for Pb", "note": "The lattice lengths are the unstrained crystal's, and the bare levels the strained film's.", "hse06_gap_eV": 3.11, "r2scan_rvv10_gap_without_spin_orbit_coupling_eV": 2.58, "spin_orbit_coupling_included": true, "bare_ionisation_energy_eV": 5.8, "bare_electron_affinity_eV": 2.69}, "fit": "1 cell of Pb₂ZrTiO₆(110) on 1 of MgGeAs₂(001), with [1-1-1] along [100], in 35.3 Å² and 82 atoms; the film is strained by +4.6% and +1.4% in the plane and −1.8% along its normal", "values": {"valence_offset_eV": -1.9, "conduction_offset_eV": -0.3, "work_of_separation_J_per_m2": 1.09, "shortest_distance_across_A": 2.0, "interface_dipole_eV": -1.28, "alignment": "staggered (type II), with the lower conduction edge in Pb₂ZrTiO₆ and the higher valence edge in MgGeAs₂"}, "standard_errors": {}, "definitions": {"valence_offset_eV": "The film's valence edge less the substrate's.", "conduction_offset_eV": "The film's conduction edge less the substrate's.", "work_of_separation_J_per_m2": "The energy to part the interface into two relaxed slabs, with the film still strained.", "shortest_distance_across_A": "The shortest distance between an atom of the substrate and one of the film.", "interface_dipole_eV": "How far joining raises the film's levels against the substrate's, from where a common vacuum level puts them."}, "search": ["the learned potential PET-MAD, with D3's dispersion, relaxed 128 placings of 2 pairs of endings, and has a work of separation of 1.07 J/m² for this one", "MgGeAs₂ ends, before relaxing and in one cell of its face, in As, MgGe at 1.4 Å, As₂ at 2.8 Å (the cut goes through a plane of As₂, and leaves it partly filled, with As)", "Pb₂ZrTiO₆ ends, before relaxing and in one cell of its face, in ZrTiO₄, Pb₂O₂ at 2.0 Å", "Pb₂ZrTiO₆'s indices are on its ordered cell's axes, and its (110) is the (100) face of its parent perovskite"], "other_endings": null, "bonding": "shortest distance across 2.00 Å (O–Mg, the film's atom first); contacts within 1.17 times their covalent radii and 0.7 Å of both atoms' shortest: O–Mg 2.8 per nm² at 2.00 Å, Zr–As 2.8 per nm² at 2.73 Å", "structure": {"cell_A": [[5.944, 0.0, 0.0], [0.0, 5.944, 0.0], [0.0, 0.0, 56.0]], "symbols": "As Mg Ge As As Mg Ge As As Mg Ge As As Mg Ge As As Mg Ge As As Mg Ge As As Mg Ge As As Mg Ge As O Pb Pb O Zr Ti O O O O O Pb Pb O Zr Ti O O O O O Pb Pb O Zr Ti O O O O O Pb Pb O Zr Ti O O O O O Pb Pb O Zr Ti O O O O", "substrate_atoms": 32, "positions_from_the_learned_potential_A": [[3.68, 4.07, 7.36], [5.73, 3.31, 8.7], [3.32, 5.51, 9.07], [1.44, 4.6, 10.25], [4.55, 1.36, 10.14], [2.98, 2.93, 11.58], [0.0, 0.03, 11.66], [1.34, 1.49, 13.01], [4.61, 4.46, 13.01], [2.97, 0.0, 14.4], [0.0, 2.97, 14.4], [4.46, 1.63, 15.78], [1.49, 4.31, 15.78], [0.0, 0.0, 17.16], [2.97, 2.97, 17.16], [4.31, 4.46, 18.55], [1.63, 1.49, 18.55], [0.0, 2.97, 19.93], [2.97, 0.0, 19.93], [1.49, 4.61, 21.31], [4.46, 1.34, 21.31], [2.97, 2.97, 22.7], [0.0, 0.0, 22.7], [1.42, 1.42, 24.11], [4.58, 4.47, 24.06], [3.01, 5.88, 25.65], [5.93, 2.93, 25.36], [4.39, 1.79, 26.82], [1.15, 4.41, 26.95], [0.04, 0.56, 28.54], [3.62, 3.84, 27.89], [1.61, 2.8, 28.74], [1.26, 3.47, 48.64], [3.5, 3.48, 48.54], [0.43, 1.08, 48.51], [4.08, 1.18, 48.52], [0.86, 3.94, 46.71], [3.76, 0.82, 46.7], [5.42, 5.4, 46.8], [2.77, 2.47, 46.56], [2.49, 5.44, 46.71], [5.71, 2.2, 46.61], [4.18, 0.86, 44.76], [0.59, 0.98, 44.74], [3.54, 3.82, 44.58], [1.16, 3.81, 44.62], [3.82, 0.89, 42.73], [0.76, 3.83, 42.73], [2.6, 2.46, 42.73], [5.58, 5.29, 42.73], [5.57, 2.36, 42.73], [2.6, 5.22, 42.73], [1.17, 3.81, 40.83], [3.54, 3.89, 40.86], [0.57, 0.92, 40.65], [4.14, 0.84, 40.68], [0.85, 3.86, 38.78], [3.73, 0.86, 38.78], [5.57, 5.43, 38.78], [2.61, 2.31, 38.78], [2.6, 5.34, 38.79], [5.58, 2.25, 38.78], [4.14, 0.84, 36.89], [0.57, 0.91, 36.91], [3.55, 3.89, 36.71], [1.17, 3.82, 36.73], [3.83, 0.84, 34.86], [0.76, 3.95, 34.86], [2.6, 2.41, 34.72], [5.52, 5.29, 34.97], [5.58, 2.41, 34.79], [2.53, 5.25, 34.91], [1.09, 3.94, 32.91], [3.52, 3.81, 32.87], [0.73, 1.37, 32.76], [4.22, 0.61, 32.82], [0.69, 4.16, 30.9], [3.74, 0.83, 31.1], [5.45, 5.72, 30.29], [2.59, 2.22, 31.27], [2.52, 5.42, 30.91], [5.42, 2.57, 31.11]], "relaxed_positions_A": [[3.68, 4.07, 7.36], [5.73, 3.31, 8.7], [3.32, 5.51, 9.07], [1.44, 4.6, 10.25], [4.55, 1.36, 10.14], [2.98, 2.93, 11.58], [0.0, 0.03, 11.66], [1.34, 1.49, 13.01], [4.61, 4.46, 13.01], [2.97, 0.0, 14.4], [0.0, 2.97, 14.4], [4.46, 1.63, 15.78], [1.49, 4.31, 15.78], [0.0, 0.0, 17.16], [2.97, 2.97, 17.16], [4.31, 4.46, 18.55], [1.63, 1.49, 18.55], [0.0, 2.97, 19.93], [2.97, 0.0, 19.93], [1.49, 4.61, 21.31], [4.46, 1.34, 21.31], [2.97, 2.97, 22.7], [0.0, 0.0, 22.7], [1.42, 1.42, 24.1], [4.59, 4.46, 24.07], [3.01, 5.87, 25.63], [5.94, 2.92, 25.37], [4.38, 1.79, 26.82], [1.18, 4.4, 26.96], [0.04, 0.52, 28.5], [3.64, 3.84, 27.95], [1.61, 2.79, 28.75], [1.25, 3.48, 48.64], [3.49, 3.49, 48.54], [0.43, 1.1, 48.51], [4.08, 1.2, 48.52], [0.85, 3.96, 46.7], [3.76, 0.84, 46.69], [5.42, 5.42, 46.79], [2.77, 2.48, 46.56], [2.49, 5.46, 46.71], [5.71, 2.22, 46.61], [4.18, 0.88, 44.76], [0.58, 1.0, 44.73], [3.54, 3.84, 44.58], [1.16, 3.83, 44.62], [3.82, 0.9, 42.73], [0.76, 3.85, 42.73], [2.59, 2.47, 42.73], [5.58, 5.3, 42.72], [5.56, 2.38, 42.73], [2.6, 5.24, 42.72], [1.17, 3.82, 40.83], [3.54, 3.9, 40.85], [0.57, 0.93, 40.65], [4.14, 0.86, 40.68], [0.85, 3.88, 38.78], [3.73, 0.88, 38.78], [5.57, 5.44, 38.78], [2.61, 2.33, 38.78], [2.59, 5.35, 38.78], [5.57, 2.27, 38.78], [4.14, 0.85, 36.88], [0.57, 0.93, 36.91], [3.54, 3.9, 36.7], [1.17, 3.83, 36.73], [3.82, 0.85, 34.86], [0.76, 3.97, 34.85], [2.58, 2.42, 34.7], [5.52, 5.31, 34.99], [5.58, 2.43, 34.78], [2.52, 5.26, 34.92], [1.08, 3.98, 32.92], [3.53, 3.82, 32.85], [0.73, 1.38, 32.77], [4.22, 0.61, 32.82], [0.68, 4.18, 30.91], [3.75, 0.84, 31.1], [5.45, 5.75, 30.3], [2.59, 2.24, 31.29], [2.53, 5.43, 30.92], [5.4, 2.6, 31.14]], "largest_force_eV_per_A": 0.06}, "notes_on_the_results": {"warnings": ["MgGeAs₂'s bare levels, and so the dipole, are those of its partly filled plane, and may be far from a real surface's. So may the line-up, where the crystals hardly bond.", "In the slab of Pb₂ZrTiO₆, the elements' potentials have shifted from the bulk's by amounts that differ by 0.37 eV, and their mean places its edges.", "The joined cell has rearranged, moving an atom of As in MgGeAs₂ by 1.6 Å, and another search could end elsewhere.", "Alone, the slab of MgGeAs₂ has rearranged, moving an atom of As by 1.7 Å, much as in the joined cell. Its bare levels are that slab's, and the work is measured against it.", "In the joined cell, through much of the slab of Pb₂ZrTiO₆, some distances between neighbours have changed by about 0.4 Å beyond any strain, so it may no longer have the structure that is named.", "The comparison with measurements had no search of the whole zone, and took every spin–orbit shift from r²SCAN, so it doesn't test how the edges of Pb₂ZrTiO₆ are found here."], "why_null": "Values of other_endings that aren't known to be sound are left out."}, "run_times": ["structure search with the learned potential PET-MAD and D3 (82 atoms): 295 s on 16 vCPUs (AMD EPYC).", "r²SCAN+rVV10 potentials and edges of a bulk crystal in our DFT code, 2 runs (8 to 10 atoms): 6 to 7 s each on 16 vCPUs (AMD EPYC).", "HSE06 band edges of a bulk crystal in our DFT code, 2 runs (8 to 10 atoms): 21 to 39 s each on 16 vCPUs (AMD EPYC, Intel Xeon).", "r²SCAN+rVV10 relaxation of a slab in our DFT code, 5 runs (32 to 82 atoms): 53 to 397 s each on 16 vCPUs (AMD EPYC, Intel Xeon).", "r²SCAN+rVV10 single point of a slab in our DFT code, 5 runs (32 to 82 atoms): 24 to 104 s each on 16 vCPUs (AMD EPYC).", "HSE06 band edges of MgGeAs₂, at listed points and over the zone, in our DFT code (8 atoms): 18 s on 16 vCPUs (AMD EPYC).", "HSE06 band edges of Pb₂ZrTiO₆, at listed points and over the zone, in our DFT code (10 atoms): 21 s on 16 vCPUs (AMD EPYC).", "HSE06 band edges of Pb₂ZrTiO₆ over the zone, without and with spin–orbit coupling, each started from r²SCAN, in our DFT code (10 atoms): 351 s on 16 vCPUs (Intel Xeon)."]}